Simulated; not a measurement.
{"material": "Fm-3m CoO(100) on P-4m2 AlInAs₂(001) [zincblende (100)]", "family": "junctions of semiconductors and insulators", "design": {"substrate": "AlInAs2", "film": "CoO", "fit": 1}, "method": "One abrupt interface between two stoichiometric slabs in vacuum, at 0 K, with the film strained to the substrate. Indices are on the axes of each space group's standard setting. Each crystal was relaxed beforehand in r²SCAN+rVV10 in VASP. The learned potential PET-MAD ranked its faces and endings, and with D3 chose the arrangement, and but for magnetic metals and some other magnets set the film's thinning and inner displacements and each slab's far face, which DFT holds as they are. r²SCAN+rVV10 in our DFT code (PAW, 480 eV, dipole correction) relaxed up to 6 Å on each side of the interface, and the same atoms of each slab alone, for up to three pairs of endings. The values are those of the pair with the highest work of separation less the cost of its two cuts, which is the potential's less what the bare slabs gain in DFT. Band edges are those of the unstrained bulk crystals in HSE06, plus any spin–orbit shift from r²SCAN in VASP, lined up by the atoms' potentials in each slab's middle, and followed to the interface along any field there.", "check_against_measurements": {"summary": "The valence offsets were compared with published measurements on 103 pairs, whatever face was measured, and the conduction offsets on 40, many of them derived from measured gaps. They were 0.91 and 0.93 eV off (root mean square). Half of the valence offsets were within 0.38 eV, but 19 missed by over 1 eV, and the worst by 3.9 eV. Sorted afterwards, those with a face that is said to be made neutral by a partly filled plane, or with a warning of a field, did no better than predicting no change, and those with a gap of over 6 eV were about 1.2 eV off. The work and the dipole are unchecked. About a fifth of the library was added after this comparison: most of its magnets, ordered alloys and semimetals, every crystal of over 24 atoms, and those with Pr, Nd or a noble gas.", "properties": {"valence offset": {"bar": "missed, with a mean error in a change of 0.92 eV, against a bar of 0.35 and 1.76 for predicting no change", "least_change_taken_as_resolved": "0.95 eV"}, "conduction offset": {"bar": "missed, with a mean error in a change of 0.70 eV, against a bar of 0.35 and 1.42 for predicting no change", "least_change_taken_as_resolved": "0.95 eV"}}}, "warnings": ["HSE06 can miss a magnet's gap by over 1 eV. It makes those of iron(III)'s and chromium(III)'s oxides too wide, and those of manganese(II)'s compounds too narrow.", "Under this face, AlInAs₂'s ordered cell has planes with unlike shares of In and Al, where a random alloy's are alike. So its bare levels and the values belong to this ordering and ending, and needn't be the alloy's.", "AlInAs₂ is a small ordered cell, which stands for a crystal whose mixed atoms are usually disordered. Its gap and band edges may differ from a random one's by a few tenths of an eV.", "Nothing tests how far the two crystals would react in time, or whether this interface could be grown. Other faces, endings or oxygen contents can give very different values."], "caution": "Some of these results are doubtful; see the notes after them.", "substrate": {"formula": "AlInAs2", "space_group": "P-4m2", "lattice_lengths_A": [4.14, 4.14, 5.898], "face": "(001)", "cells_in_the_ending": 2, "outer_planes_before_relaxing": "In, As₂ at 1.6 Å, Al₂ at 2.9 Å", "on_the_relaxed_bare_face": "each element's outermost atom lies at a depth of 0.0 Å for In, 0.3 Å for As and 1.7 Å for Al", "hse06_gap_eV": 1.4, "r2scan_rvv10_gap_without_spin_orbit_coupling_eV": 1.22, "spin_orbit_coupling_included": true, "bare_ionisation_energy_eV": 4.91, "bare_electron_affinity_eV": 3.51}, "film": {"formula": "CoO", "space_group": "Fm-3m", "lattice_lengths_A": [4.215, 4.215, 4.215], "face": "(100)", "cells_in_the_ending": 1, "outer_planes_before_relaxing": "Co₂O₂, Co₂O₂ at 2.1 Å", "on_the_relaxed_bare_face": "each element's outermost atom lies at a depth of 0.0 Å for O and 0.0 Å for Co", "space_group_note": "The group is that without the spins. The cell was relaxed in a magnetic order of lower symmetry.", "note": "The lattice lengths are the unstrained crystal's, and the bare levels the strained film's.", "hse06_gap_eV": 3.61, "r2scan_rvv10_gap_without_spin_orbit_coupling_eV": 0.82, "spin_orbit_coupling_included": false, "bare_ionisation_energy_eV": 5.24, "bare_electron_affinity_eV": 1.63}, "fit": "2 cells of CoO(100) on 2 of AlInAs₂(001), with [011] along [110], in 34.3 Å² and 120 atoms; the film is strained by −1.7% and −1.8% in the plane and +1.3% along its normal", "values": {"valence_offset_eV": -0.86, "conduction_offset_eV": 1.36, "work_of_separation_J_per_m2": 0.96, "shortest_distance_across_A": 2.22, "interface_dipole_eV": -0.52, "alignment": "straddling (type I), with the lower conduction edge in AlInAs₂ and the higher valence edge in AlInAs₂"}, "standard_errors": {}, "definitions": {"valence_offset_eV": "The film's valence edge less the substrate's.", "conduction_offset_eV": "The film's conduction edge less the substrate's.", "work_of_separation_J_per_m2": "The energy to part the interface into two relaxed slabs, with the film still strained.", "shortest_distance_across_A": "The shortest distance between an atom of the substrate and one of the film.", "interface_dipole_eV": "How far joining raises the film's levels against the substrate's, from where a common vacuum level puts them."}, "search": ["the learned potential PET-MAD, with D3's dispersion, relaxed 32 placings, and has a work of separation of 0.75 J/m² for this one", "AlInAs₂(001) is made neutral by a partly filled outer plane, and ends, before relaxing and in 2 cells of its face, in In, As₂ at 1.6 Å, Al₂ at 2.9 Å", "CoO ends, before relaxing and in one cell of its face, in Co₂O₂, Co₂O₂ at 2.1 Å", "AlInAs₂'s indices are on its ordered cell's axes, and its (001) is the (100) face of its parent zincblende", "the potential has no spin, and was given Mg in place of Co"], "other_endings": [], "bonding": "shortest distance across 2.22 Å (O–In, the film's atom first); contacts within 1.17 times their covalent radii and 0.7 Å of both atoms' shortest: O–In 2.9 per nm² at 2.22 Å, Co–As 5.8 per nm² at 2.74–2.75 Å", "magnetism": ["bulk CoO is antiferromagnetic, with 2.6 µB on Co, which came lowest from 3 collinear starts in VASP's r²SCAN before it was relaxed; longer and non-collinear orders weren't tried, and the real crystal's may differ", "in our DFT code's spheres, which differ from VASP's, its magnetic atoms nearest the interface have 2.4 µB on Co, against 2.5 µB on Co at the bare face; inside the slab they have 2.5 µB on Co", "CoO's cells are counted as magnetic ones, and its slab's moments needn't cancel", "with spins started as in the bulk, the joined cell has 0.0 µB, and its parts 0.0"], "moments_of_the_structures_atoms_bohr_magnetons": [-0.0, 0.0, 0.0, -0.0, -0.0, 0.0, -0.0, -0.0, 0.0, -0.0, 0.0, -0.0, 0.0, 0.0, -0.0, -0.0, 0.0, 0.0, -0.0, -0.0, 0.0, 0.0, -0.0, -0.0, 0.0, 0.0, -0.0, -0.0, -0.0, 0.02, -0.01, 0.0, 2.46, 0.04, -2.46, -0.04, 2.48, -0.02, -2.48, 0.02, 2.47, 0.0, -2.47, -0.0, 2.48, -0.0, -2.48, 0.0, 2.48, 0.0, -2.48, -0.0, 2.48, -0.0, -2.48, 0.0, 2.48, 0.0, -2.48, 0.0, 2.48, -0.0, -2.48, 0.0, 2.48, -0.0, -2.47, 0.0, 2.46, 0.05, -2.48, 0.03, 2.42, -0.06, -2.42, 0.02, 2.46, 0.04, -2.46, -0.04, 2.48, -0.02, -2.48, 0.02, 2.47, 0.0, -2.47, -0.0, 2.48, -0.0, -2.48, 0.0, 2.48, 0.0, -2.48, -0.0, 2.48, -0.0, -2.48, 0.0, 2.48, 0.0, -2.48, -0.0, 2.48, 0.0, -2.48, 0.0, 2.47, -0.0, -2.48, -0.0, 2.5, -0.01, -2.47, -0.02, 2.42, -0.05, -2.44, 0.05], "structure": {"cell_A": [[4.14, 4.14, 0.0], [-4.14, 4.14, 0.0], [0.0, 0.0, 60.48]], "symbols": "In As As Al Al As As In In As As Al Al As As In In As As Al Al As As In In As As Al Al As As In Co O Co O Co O Co O Co O Co O Co O Co O Co O Co O Co O Co O Co O Co O Co O Co O Co O Co O Co O Co O Co O Co O Co O Co O Co O Co O Co O Co O Co O Co O Co O Co O Co O Co O Co O Co O Co O Co O Co O Co O Co O Co O Co O Co O", "substrate_atoms": 32, "positions_from_the_learned_potential_A": [[-0.0, 0.01, 7.75], [0.0, 5.82, 7.95], [-0.0, 2.47, 7.95], [-2.07, 6.21, 9.38], [2.07, 6.21, 9.38], [2.09, 4.14, 10.75], [-2.09, 4.14, 10.76], [0.0, 0.0, 12.35], [0.0, 4.14, 12.35], [0.0, 6.21, 13.95], [0.0, 2.07, 13.95], [2.07, 2.07, 15.3], [2.07, 6.21, 15.3], [2.07, 4.14, 16.65], [-2.07, 4.14, 16.65], [0.0, 0.0, 18.25], [0.0, 4.14, 18.25], [0.0, 6.21, 19.85], [0.0, 2.07, 19.85], [2.07, 2.07, 21.2], [2.07, 6.21, 21.2], [2.07, 4.14, 22.55], [-2.07, 4.14, 22.55], [0.0, 0.0, 24.15], [0.0, 4.14, 24.15], [-0.01, 6.19, 25.75], [-0.0, 2.1, 25.75], [2.06, 2.07, 27.1], [2.06, 6.21, 27.1], [2.45, 4.14, 28.52], [-2.47, 4.14, 28.51], [-0.01, 4.14, 28.95], [-2.09, 4.16, 52.71], [-0.02, 4.17, 52.73], [-0.02, 2.1, 52.71], [2.05, 2.1, 52.73], [-0.02, 4.17, 50.61], [-0.02, 2.1, 50.59], [2.05, 2.1, 50.61], [-2.09, 4.17, 50.59], [-0.02, 2.1, 48.51], [2.05, 2.1, 48.49], [-2.09, 4.17, 48.51], [-0.02, 4.17, 48.49], [2.05, 2.1, 46.39], [-2.09, 4.17, 46.39], [-0.02, 4.17, 46.39], [-0.02, 2.1, 46.39], [-2.09, 4.17, 44.26], [-0.02, 4.17, 44.26], [-0.02, 2.1, 44.26], [2.05, 2.1, 44.26], [-0.02, 4.16, 42.12], [-0.02, 2.09, 42.12], [2.05, 2.09, 42.12], [-2.08, 4.16, 42.12], [-0.01, 2.09, 39.99], [2.06, 2.09, 39.99], [-2.08, 4.16, 39.99], [-0.01, 4.16, 39.99], [2.06, 2.09, 37.85], [-2.08, 4.16, 37.85], [-0.01, 4.16, 37.85], [-0.01, 2.09, 37.85], [-2.08, 4.16, 35.73], [-0.01, 4.16, 35.77], [-0.01, 2.09, 35.74], [2.06, 2.09, 35.76], [-0.01, 4.16, 33.64], [-0.01, 2.1, 33.66], [2.06, 2.08, 33.62], [-2.06, 4.16, 33.65], [2.11, 4.15, 31.42], [2.06, 2.08, 31.56], [-0.01, 6.26, 31.57], [-0.01, 4.15, 31.35], [-0.02, 6.23, 52.71], [-2.09, 2.1, 52.73], [2.05, 4.16, 52.71], [-0.02, 0.03, 52.73], [-2.09, 2.1, 50.61], [2.05, 4.17, 50.59], [-0.02, 0.03, 50.61], [-0.02, 6.24, 50.59], [2.05, 4.17, 48.51], [-0.02, 0.03, 48.49], [-0.02, 6.24, 48.51], [-2.09, 2.1, 48.49], [-0.02, 0.03, 46.39], [-0.02, 6.24, 46.39], [-2.09, 2.1, 46.39], [2.05, 4.17, 46.39], [-0.02, 6.24, 44.26], [-2.09, 2.1, 44.26], [2.05, 4.17, 44.26], [-0.02, 0.03, 44.26], [-2.08, 2.09, 42.12], [2.05, 4.16, 42.12], [-0.02, 0.02, 42.12], [-0.02, 6.23, 42.12], [2.06, 4.16, 39.99], [-0.01, 0.02, 39.99], [-0.01, 6.23, 39.99], [-2.08, 2.09, 39.99], [-0.01, 0.02, 37.85], [-0.01, 6.23, 37.85], [-2.08, 2.09, 37.85], [2.06, 4.16, 37.85], [-0.01, 6.22, 35.74], [-2.08, 2.09, 35.76], [2.06, 4.16, 35.73], [-0.01, 0.02, 35.75], [-2.08, 2.09, 33.62], [2.04, 4.16, 33.65], [-0.01, 0.02, 33.64], [-0.01, 6.21, 33.66], [-0.01, 2.04, 31.57], [-0.01, 0.01, 31.61], [-2.13, 4.15, 31.42], [-2.08, 2.09, 31.56]], "relaxed_positions_A": [[-0.0, 0.01, 7.75], [0.0, 5.82, 7.95], [-0.0, 2.47, 7.95], [-2.07, 6.21, 9.38], [2.07, 6.21, 9.38], [2.09, 4.14, 10.75], [-2.09, 4.14, 10.76], [0.0, 0.0, 12.35], [0.0, 4.14, 12.35], [0.0, 6.21, 13.95], [0.0, 2.07, 13.95], [2.07, 2.07, 15.3], [2.07, 6.21, 15.3], [2.07, 4.14, 16.65], [-2.07, 4.14, 16.65], [0.0, 0.0, 18.25], [0.0, 4.14, 18.25], [0.0, 6.21, 19.85], [0.0, 2.07, 19.85], [2.07, 2.07, 21.2], [2.07, 6.21, 21.2], [2.07, 4.14, 22.55], [-2.07, 4.14, 22.55], [0.0, 0.0, 24.15], [0.0, 4.14, 24.15], [-0.0, 6.19, 25.76], [-0.0, 2.09, 25.76], [2.07, 2.06, 27.13], [2.06, 6.2, 27.13], [2.45, 4.13, 28.55], [-2.46, 4.13, 28.55], [-0.0, 4.11, 29.06], [-2.11, 4.19, 52.76], [-0.04, 4.19, 52.77], [-0.04, 2.12, 52.76], [2.03, 2.12, 52.78], [-0.04, 4.19, 50.66], [-0.04, 2.12, 50.64], [2.03, 2.12, 50.66], [-2.11, 4.19, 50.64], [-0.04, 2.12, 48.55], [2.03, 2.12, 48.54], [-2.11, 4.19, 48.56], [-0.04, 4.19, 48.54], [2.03, 2.12, 46.44], [-2.11, 4.19, 46.44], [-0.04, 4.19, 46.44], [-0.04, 2.12, 46.44], [-2.1, 4.19, 44.31], [-0.04, 4.19, 44.31], [-0.04, 2.12, 44.31], [2.03, 2.12, 44.31], [-0.03, 4.19, 42.17], [-0.03, 2.12, 42.17], [2.04, 2.12, 42.17], [-2.1, 4.19, 42.17], [-0.03, 2.11, 40.04], [2.04, 2.11, 40.04], [-2.1, 4.18, 40.04], [-0.03, 4.18, 40.04], [2.04, 2.11, 37.9], [-2.1, 4.18, 37.9], [-0.03, 4.18, 37.9], [-0.03, 2.11, 37.9], [-2.08, 4.17, 35.74], [-0.02, 4.17, 35.77], [-0.01, 2.11, 35.76], [2.05, 2.1, 35.75], [-0.01, 4.16, 33.58], [-0.0, 2.13, 33.61], [2.07, 2.1, 33.59], [-2.06, 4.16, 33.6], [2.16, 4.16, 31.27], [2.07, 2.08, 31.5], [0.02, 6.24, 31.52], [-0.01, 4.15, 31.29], [-0.04, 6.26, 52.76], [-2.11, 2.12, 52.77], [2.03, 4.19, 52.76], [-0.04, 0.05, 52.78], [-2.11, 2.12, 50.66], [2.03, 4.19, 50.64], [-0.04, 0.05, 50.66], [-0.04, 6.26, 50.64], [2.03, 4.19, 48.55], [-0.04, 0.05, 48.54], [-0.04, 6.26, 48.56], [-2.11, 2.12, 48.54], [-0.04, 0.05, 46.44], [-0.04, 6.26, 46.44], [-2.11, 2.12, 46.44], [2.03, 4.19, 46.44], [-0.04, 6.26, 44.31], [-2.1, 2.12, 44.31], [2.03, 4.19, 44.31], [-0.04, 0.05, 44.31], [-2.1, 2.12, 42.17], [2.04, 4.19, 42.17], [-0.03, 0.05, 42.17], [-0.03, 6.26, 42.17], [2.04, 4.18, 40.04], [-0.03, 0.04, 40.04], [-0.03, 6.25, 40.04], [-2.1, 2.11, 40.04], [-0.03, 0.04, 37.9], [-0.03, 6.25, 37.9], [-2.1, 2.11, 37.9], [2.04, 4.18, 37.9], [-0.02, 6.23, 35.76], [-2.09, 2.1, 35.75], [2.05, 4.17, 35.74], [-0.01, 0.03, 35.75], [-2.08, 2.1, 33.59], [2.05, 4.17, 33.6], [-0.01, 0.02, 33.64], [-0.02, 6.2, 33.62], [-0.01, 2.05, 31.55], [-0.01, 0.0, 31.6], [-2.17, 4.17, 31.28], [-2.07, 2.08, 31.49]], "largest_force_eV_per_A": 0.062}, "notes_on_the_results": {"known_limit": "Our DFT code often warns that a k-mesh, which is shifted off Γ, lacks the crystal's symmetry. For 107 bulk crystals with that warning, the HSE06 gaps were within 0.1 eV of VASP's. Its effect on the slabs is untested. ", "warnings": ["AlInAs₂'s bare levels, and so the dipole, are those of its partly filled plane, and may be far from a real surface's. So may the line-up, where the crystals hardly bond.", "CoO's d shells can be filled in several ways of nearly equal energy, and no lower one was sought, in the bulk or in a slab. Its gap and the work are less sure for that.", "Alone, the slab of AlInAs₂ has rearranged, moving an atom of In by 1.2 Å, much as in the joined cell. Its bare levels are that slab's, and the work is measured against it."]}, "run_times": ["structure search with the learned potential PET-MAD and D3 (120 atoms): 212 s on 16 vCPUs (Intel Xeon).", "r²SCAN+rVV10 potentials and edges of a bulk crystal in our DFT code, 2 runs (4 atoms): 4 to 25 s each on 16 vCPUs (AMD EPYC).", "HSE06 band edges of a bulk crystal in our DFT code, 2 runs (4 atoms): 7 to 16 s each on 16 vCPUs (AMD EPYC, Intel Xeon).", "r²SCAN+rVV10 relaxation of a slab in our DFT code, 5 runs (32 to 120 atoms): 59 to 4,488 s each on 16 vCPUs (Intel Xeon).", "r²SCAN+rVV10 single point of a slab in our DFT code, 3 runs (32 to 120 atoms): 22 to 2,242 s each on 16 vCPUs (AMD EPYC, Intel Xeon)."]}